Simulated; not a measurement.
{"material": "Pm-3m Ti₃InN(111) on P-3m1 Bi₄GeTe₇(0001)", "family": "metals on semiconductors and insulators", "design": {"substrate": "Bi4GeTe7", "film": "Ti3InN", "fit": 1}, "method": "Our DFT code. r²SCAN+rVV10 with PAW at 480 eV and a dipole correction, on two stoichiometric slabs that meet at one interface, in vacuum. A metal's slab is about 12 Å thick, and another's about 18 to 22 Å, or less in the densest crystals. The learned potential PET-MAD, with D3, thins the strained film, relaxes each slab's far face, and searches the placings of a few stored endings. It moves a magnetic metal, and some other magnets, only as a whole, and those thin as a usual metal does. For up to three pairs of endings, DFT then relaxes up to 6 Å on each side of the interface, with the rest of the film rigid, and the same atoms of each slab alone. The values are those of the pair with the highest work of separation less the cost of its two cuts, which is the potential's less what the bare slabs gain in DFT. Band edges are the unstrained bulk crystals' in HSE06, plus spin–orbit shifts from r²SCAN in VASP where an element is as heavy as Cu (in a magnet, only with Se, Br, Te or I). They are lined up by the atoms' potentials in each slab's middle, and followed to the interface along any field there. Where a metal's carriers enter r²SCAN's own bands, they are read just behind the relaxed atoms. The crystals were relaxed once beforehand in VASP's r²SCAN+rVV10, and PET-MAD ranked their faces.", "check_against_measurements": {"summary": "The barriers were compared with published measurements on 249 pairs, whatever face was measured and with a pair's two barriers related by its measured gap, and were 0.45 eV off for electrons and 0.53 for holes (root mean square), with the largest misses on wide gaps. Their differences between two substrates under one metal beat predicting none, though for electrons only narrowly without the gaps of over 5 eV, but those between two metals on one substrate didn't: they were 0.44 eV off against 0.38, though 70% of those measured at 0.2 eV or more had the right sign. The works were compared with those of 62 pairs, mostly from liquid drops on ceramics or glass and then raised by 28% (the median by which the solid metals' calculated surface energies exceed their liquids' measured surface tensions), and were 0.76 J/m² too high on average, most of all on nitrides, SiC and diamond, and their differences were worse than predicting none (1.04 against 0.54 J/m²). The dipole is unchecked. Where two metals' barriers were calculated to differ by 0.65 eV or more, the measured difference was typically a third of that, so a ranking of metals is the calculation's, and may not hold in real contacts. The 25 electron barriers that were calculated at 0.6 eV or less, with 1.5 eV or more for holes, were 0.5 eV too low on average. About a fifth of the library was added after this comparison: most of its magnets, ordered alloys and semimetals, every crystal of over 24 atoms, and those with Pr, Nd or a noble gas. Eleven electron barriers with those metals, seven of them Cr's, were then 0.77 eV off, or 0.43 without Cr on BN, which was 2.2 eV too low. Three more were stopped unfinished.", "properties": {"electron barrier": {"bar": "missed, with an error in a change of substrate of 0.63 eV, against a bar of 0.40 and 1.31 for predicting no change", "least_change_taken_as_resolved": "0.65 eV"}, "hole barrier": {"bar": "missed, with an error in a change of substrate of 0.80 eV, against a bar of 0.40 and 1.71 for predicting no change", "least_change_taken_as_resolved": "0.8 eV"}}, "failed": {"a barrier's change between two metals on one substrate": "an error of 0.44 eV, against a bar of 0.40 and 0.38 for predicting no change", "work of separation": "an error in a change of 1.04 J/m², against a bar of 0.45 and 0.54 for predicting no change"}}, "known_limit": "Against measurements of liquid metals on crystals with a gap, this method's works of separation did worse than predicting no change. They are those of ideal, clean faces, and can be many times the measured ones, above all on diamond, SiC and nitrides.", "no_result": "The band edges of bulk Bi₄GeTe₇ couldn't be calculated, so no DFT was run on the interface. The electrons did not reach self-consistency.", "run_times": ["structure search with the learned potential PET-MAD and D3 (184 atoms): 768 s on 16 vCPUs (AMD EPYC).", "r²SCAN+rVV10 potentials and edges of a bulk crystal in our DFT code (12 atoms): 7 s on 16 vCPUs (AMD EPYC).", "HSE06 band edges of a bulk crystal in our DFT code (12 atoms): 29 s on 16 vCPUs (AMD EPYC).", "a step, with no result: 416 s on 16 vCPUs (AMD EPYC)."]}